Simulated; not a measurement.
{"material": "amorphous Si₉₂Ti₈ oxide", "family": "silicate, aluminate and oxynitride glasses", "design": {"Al": 0, "Mg": 0, "Sr": 0, "La": 0, "Y": 0, "Sc": 0, "Ta": 0, "Ti": 8, "nitrogen": 0}, "nominal_atomic_percent": {"Si": 30.67, "Ti": 2.67, "O": 66.67}, "method": "One small cell of this glass, which a learned potential quenched from the melt. r²SCAN in the DFT code relaxed the atoms without spin, in a cell whose volume the potential had set, and HSE06 was run on the result. A gap lies between a cell's highest filled and lowest empty levels at Γ, so tail and defect states count. The formation energy is from the elements' crystals and O₂ and N₂ molecules, with no correction. The quench is many orders of magnitude faster than any real melt's, and the glass has no hydrogen or pores, so a deposited film may be denser or lighter. This composition may crystallise or unmix when it is really melted.", "check_against_measurements": "None of these values has been checked against measurements.", "atoms_in_the_cell": {"O": 54, "Si": 25, "Ti": 2}, "shows_crystalline_order": false, "formation_energy_ev_per_atom": -2.929, "r2scan_gap_ev": 3.441, "hse06_gap_ev": 4.811, "relaxation": {"converged": true, "steps": 11, "energy_change_ev": -0.111, "largest_force_left_ev_per_angstrom": 0.038}, "structure_from_the_learned_potential": {"cubic_cell_side_angstrom": 10.796, "positions_angstrom": {"O": [[7.056, 0.691, 0.715], [4.539, 0.079, 1.042], [7.128, 0.51, 5.195], [10.622, 2.643, 8.087], [8.639, 7.767, 2.569], [6.595, 0.151, 7.831], [6.154, 5.085, 7.968], [4.329, 1.155, 8.616], [0.815, 8.067, 9.045], [3.12, 2.849, 5.518], [7.391, 4.243, 5.719], [6.81, 4.791, 2.526], [8.375, 6.584, 5.453], [5.58, 9.177, 5.552], [4.699, 9.25, 3.03], [8.392, 3.912, 8.14], [6.15, 0.774, 3.051], [9.065, 4.662, 3.687], [8.566, 10.384, 3.231], [1.118, 1.429, 4.555], [9.008, 1.238, 9.674], [2.252, 3.21, 3.063], [1.342, 0.832, 2.005], [0.374, 9.917, 0.133], [8.959, 0.9, 6.993], [9.787, 7.611, 7.349], [2.35, 10.318, 9.319], [8.26, 2.314, 3.365], [9.978, 4.499, 6.161], [2.483, 9.315, 1.563], [8.435, 2.838, 0.916], [5.307, 2.712, 1.505], [3.52, 7.592, 5.715], [6.594, 2.234, 9.647], [4.62, 8.089, 0.71], [2.554, 5.287, 4.873], [1.341, 6.682, 6.794], [10.771, 10.629, 8.435], [3.848, 9.632, 7.397], [6.118, 2.608, 7.189], [4.593, 4.076, 3.663], [3.629, 5.533, 7.347], [7.993, 9.173, 6.516], [0.075, 9.33, 2.599], [10.674, 5.404, 8.52], [9.258, 4.982, 1.391], [10.573, 2.84, 2.515], [9.821, 8.629, 4.799], [5.373, 7.516, 7.588], [4.603, 5.375, 1.344], [3.591, 0.389, 4.767], [2.239, 0.845, 6.987], [6.813, 6.631, 0.549], [4.63, 6.209, 9.736]], "Si": [[3.12, 3.888, 4.27], [4.928, 6.073, 8.175], [5.338, 4.211, 2.23], [3.195, 0.116, 8.09], [9.453, 8.992, 3.256], [9.967, 4.12, 7.756], [7.013, 3.955, 7.253], [9.082, 3.499, 2.362], [5.694, 1.13, 1.475], [8.733, 5.002, 5.204], [7.858, 1.827, 10.634], [8.978, 7.985, 6.021], [2.473, 1.364, 5.479], [7.729, 0.872, 3.686], [4.573, 8.472, 6.585], [9.886, 1.182, 8.314], [7.694, 10.738, 6.659], [1.07, 2.076, 3.024], [0.857, 9.678, 9.412], [5.193, 6.593, 0.408], [1.066, 10.075, 1.587], [5.886, 1.524, 8.365], [4.081, 9.359, 1.534], [2.744, 6.24, 6.168], [0.285, 6.921, 7.984]], "Ti": [[8.006, 6.102, 1.887], [5.133, 10.394, 4.327]]}}, "structure_relaxed_by_dft": {"cubic_cell_side_angstrom": 10.796, "positions_angstrom": {"O": [[7.105, 0.643, 0.711], [4.586, 10.783, 1.016], [7.115, 0.527, 5.202], [10.639, 2.656, 8.048], [8.662, 7.758, 2.586], [6.583, 0.172, 7.81], [6.238, 5.136, 8.042], [4.328, 1.161, 8.627], [0.798, 8.088, 9.022], [3.101, 2.872, 5.503], [7.372, 4.278, 5.754], [6.846, 4.643, 2.45], [8.336, 6.633, 5.426], [5.611, 9.172, 5.542], [4.57, 9.236, 3.08], [8.408, 3.869, 8.147], [6.146, 0.67, 3.035], [8.995, 4.73, 3.682], [8.58, 10.39, 3.25], [1.127, 1.419, 4.535], [9.038, 1.256, 9.672], [2.198, 3.251, 3.065], [1.288, 0.887, 1.975], [0.351, 9.97, 0.093], [8.94, 0.936, 6.993], [9.83, 7.583, 7.289], [2.342, 10.311, 9.284], [8.186, 2.322, 3.377], [9.95, 4.563, 6.171], [2.443, 9.354, 1.512], [8.426, 2.821, 0.919], [5.314, 2.61, 1.498], [3.549, 7.6, 5.74], [6.6, 2.2, 9.666], [4.564, 8.005, 0.802], [2.614, 5.308, 4.866], [1.412, 6.634, 6.851], [10.766, 10.645, 8.392], [3.874, 9.658, 7.37], [6.083, 2.653, 7.228], [4.596, 4.021, 3.625], [3.731, 5.534, 7.33], [8.035, 9.194, 6.534], [0.067, 9.368, 2.57], [10.665, 5.407, 8.538], [9.241, 4.989, 1.379], [10.498, 2.865, 2.586], [9.851, 8.651, 4.792], [5.411, 7.548, 7.614], [4.609, 5.278, 1.314], [3.628, 0.443, 4.786], [2.252, 0.865, 6.973], [6.797, 6.608, 0.64], [4.643, 6.245, 9.749]], "Si": [[3.117, 3.897, 4.243], [4.986, 6.098, 8.199], [5.349, 4.124, 2.195], [3.204, 0.128, 8.073], [9.458, 8.99, 3.249], [9.968, 4.135, 7.753], [7.021, 3.971, 7.294], [9.002, 3.515, 2.372], [5.726, 1.043, 1.451], [8.696, 5.044, 5.22], [7.874, 1.805, 10.638], [8.998, 8.003, 5.995], [2.467, 1.388, 5.465], [7.705, 0.862, 3.687], [4.605, 8.479, 6.591], [9.886, 1.208, 8.295], [7.695, 10.756, 6.653], [1.026, 2.111, 3.023], [0.839, 9.694, 9.381], [5.192, 6.54, 0.444], [1.033, 10.135, 1.552], [5.882, 1.535, 8.374], [4.037, 9.321, 1.544], [2.808, 6.228, 6.181], [0.304, 6.905, 7.984]], "Ti": [[8.017, 6.074, 1.954], [5.107, 10.371, 4.327]]}}, "run_times": ["a learned potential's quench at 7 K/ps in LAMMPS, 4 melts to a run, 4 runs (399 atoms): 3,193 to 4,071 s each on 4 vCPUs (AMD EPYC, Intel Xeon).", "a learned potential's quench of 6 small cells in LAMMPS (81 atoms): 198 s on 4 vCPUs (Intel Xeon).", "r²SCAN relaxation, 6 runs (81 atoms): 24 to 135 s each on 16 vCPUs (AMD EPYC, Intel Xeon).", "r²SCAN single point, 6 runs (81 atoms): 4 to 68 s each on 16 vCPUs (AMD EPYC, Intel Xeon).", "HSE06 single point, 6 runs (81 atoms): 13 to 21 s each on 16 vCPUs (AMD EPYC)."]}